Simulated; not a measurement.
{"formula": "PtVSe5", "space_group": "Cmcm", "property": "plasma frequency and Fermi velocity", "method": {"name": "r²SCAN+rVV10", "program": "The DFT code and BoltzTraP2 26.3.1", "known_error": "In our tests on 28 metals, its plasma frequencies missed the measured ones by 13% in the median and were mostly too high, most of all in the magnets Fe and FeSn, at 1.7 and 2.6 times the measured."}, "notes": ["BoltzTraP2 interpolated the bands from 2320 irreducible k-points. The sums over the Fermi surface are at 300 K, without spin–orbit coupling. The plasma frequency is Drude's, unscreened. All electrons are taken to have one mean free path λ, which isn't calculated. Correlations that make electrons heavier are left out."], "values": {"plasma_frequency_eV": 3.21, "rms_fermi_velocity_1e5_m_per_s": 6.48, "resistivity_times_mean_free_path_1e-16_ohm_m2": 32.8, "lowest_plasma_frequency_eV": 0.63, "highest_plasma_frequency_eV": 4.21, "resistivity_times_mean_free_path_along_best_axis_1e-16_ohm_m2": 20.0, "resistivity_times_mean_free_path_along_worst_axis_1e-16_ohm_m2": 476}, "structure": {"cell": {"a": 3.41, "b": 12.367, "c": 14.184}, "sites": [["Pt", "4a", 0, 0, 0], ["V", "4c", 0, 0.4922, 0.25], ["Se", "4c", 0, 0.8426, 0.25], ["Se", "8f", 0, 0.0999, 0.1521], ["Se", "8f", 0, 0.3885, 0.085]], "relaxed_in": "r²SCAN+rVV10", "starting_structure": "a guess, made by putting other elements into a structure that a learned potential had relaxed, and scaling its cell"}, "ground_state": {"method": "r²SCAN+rVV10", "program": "dft", "energy_above_hull_meV_per_atom": 96, "magnetic_order": "none"}, "notes_on_the_results": {"notes": ["The plasma frequency is 4.21 eV along a, 3.58 along c and 0.63 along b, with a root mean square of 3.21. On their own k-mesh, these sums have 0.20 states per eV and atom at the Fermi level.", "The resistivity times λ is 20.0 × 10⁻¹⁶ Ω m² along a, 25.5 along c and 476 along b, with a harmonic mean of 32.8."]}, "run_times": {"this_property": ["r²SCAN+rVV10 single point with band energies, 10 runs (14 atoms, 225 k-points): from 19 s (bands at 320 k-points) to 82 s (bands at 1,160 k-points) on 16 vCPUs, summing to 7.4 min.", "BoltzTraP2, band interpolation and Boltzmann transport, 5 runs (14 atoms, 6 bands): from 3 s (68 irreducible k-points) to 31 s (2,320 irreducible k-points) on 4 vCPUs (AMD EPYC), summing to 51 s.", "Together these used 2.0 vCPU-hours."]}}